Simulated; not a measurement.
{"property": "how strain changes a point defect's energies", "host": "α-quartz", "formula": "SiO2", "defect": "F on a site of O paired with Mg on a site of Si", "symbol": "F_O–Mg_Si", "method": "Plane-wave PAW DFT, in a supercell of 144 sites with one k-point away from Γ, Gaussian smearing of 0.01 eV and no symmetry, at 0 K and without vibrations, dispersion or spin–orbit coupling. Each charge starts from its own lowest site, structure and spin, which a search of many sites, rebonded shapes and random moves had found in r²SCAN and HSE06, without strain and with an older build. HSE06 relaxed the atoms to 0.005 eV/Å without strain, and to 0.01 at each strain of the series. DD-r²SCAN, r²SCAN and HSEsol each moved the atoms again, without strain. Each method has its own lattice and elastic constants, and its cutoff's middle is 510 eV in HSE06, 570 eV in DD-r²SCAN, 570 eV in r²SCAN and 570 eV in HSEsol. DD-r²SCAN is a dielectric-dependent global hybrid on r²SCAN, whose 41.7% of exact exchange is the inverse of r²SCAN's optical permittivity. G₀W₀ gives only the slope of the host's gap, on r²SCAN's orbitals and lattice and among 4×4×2 k-points, and warned that its gap or screening isn't converged. Each relaxed cell was searched for lower electronic states, with an open shell's net spin held. A strained one starts from the unstrained structure and magnetic order, so another form may come lower under strain. Dipoles come from the stress less the perfect supercell's, averaged over the defect's own symmetry. Charged formation energies have Kumagai and Oba's correction, with r²SCAN's static permittivity and its slope in the strain. Their dipoles take the band edge's own slope, in place of the program's estimated offset.", "known_error": "Against measurements, and as a share of their mean size, HSE06 missed the volumes of 12 dopants in Si, Ge, GaAs and diamond by 20% on average, the pressure shifts of 16 levels in Si, Ge, GaAs and InP by 19%, and the traceless dipoles of 6 defects in Si and diamond by 26%, with every clear sign right. Most of those levels' shifts are largely the band's own. No other host was checked, and so no oxide or nitride.", "definitions": "Strain and stress are positive in tension. The conventional cell's a lies along x and its b in the plane of x and y, and tensors are listed as xx, yy, zz, yz, xz and xy. The elastic dipole is minus the formation energy's slope in the strain, with the atoms' chemical potentials fixed. The relaxation volume is that energy's slope in the pressure, where 1 Å³ is 6.24 meV/GPa. It's the crystal's change of volume at a fixed number of sites. An atom's listed neighbours are only its nearest, and may leave out bonds that are over about a tenth longer. A charged defect's values depend on where its electrons go, and have the Fermi level tied to the valence band's top unless they name the conduction band. Where a strain splits either edge, dipoles and slopes take its mean, while the series takes the highest valence state and the lowest conduction one. Under biaxial strain the crystal is a film on the named plane with a free face, and under uniaxial stress a bar along the named direction with free sides, both by linear elasticity. Slopes are for the printed orientation under each equivalent plane or direction. The series takes at each sign the one that lowers the energy most, as if the defect could turn. Each charge is oriented and turned by itself, so the difference of two charges' printed slopes needn't be a level's. The values hold only for the printed form and its copies under the host's symmetry. Any form on an unlike site or along an unlike bond wasn't strained, though it can lie close in energy and have slopes of the other sign.", "notes": ["In this host relaxation volumes, and the slopes that follow from them, can depend on the supercell's size. In r²SCAN a larger supercell changed 5 of 14 tested states' relaxation volumes in this host by 12 to 26%.", "A charged state's volume from the pressure series' energies is rough in this host. A level that involves a strongly relaxed state can depend on the cell. ", "By the search it can also take the charge +1 and +2, at which it wasn't strained.", "All the methods share a supercell and k-point that needn't have the host's symmetry. Where an unpaired electron has nearly equal orbitals to choose from, that can pick one or turn the dipole.", "r²SCAN has no value for the charge 0, since its spin was shared out differently.", "At a biaxial strain of +1% in HSE06, the charge 0 may have changed its form, as an atom moved 0.31 Å and its spin moved.", "At a biaxial strain of +2% in HSE06, the charge 0 may have changed its form, as an atom moved 0.41 Å and its spin moved."], "host_crystal": {"space_group": "P3_221", "a_b_c_Å": {"HSE06": [4.982, 4.982, 5.467], "DD-r²SCAN": [4.904, 4.904, 5.392], "r²SCAN": [4.919, 4.919, 5.416], "HSEsol": [4.932, 4.932, 5.418]}, "volume_per_atom_Å3": {"HSE06": 13.06, "DD-r²SCAN": 12.48, "r²SCAN": 12.61, "HSEsol": 12.68}, "bulk_modulus_GPa": {"HSE06": 32, "DD-r²SCAN": 36, "r²SCAN": 38, "HSEsol": 31}, "elastic_constants_in_HSE06_GPa": {"C11": 87, "C12": -3, "C13": 7, "C14": 20, "C24": -20, "C33": 94, "C44": 55, "C56": 20, "C66": 45}, "band_gap_eV": {"HSE06": 7.7, "DD-r²SCAN": 10.63, "r²SCAN": 6.61, "HSEsol": 7.73}, "gap_under_pressure_meV_per_GPa": {"HSE06": 105.0, "DD-r²SCAN": 129.0, "r²SCAN": 93.1, "HSEsol": 104.0, "G₀W₀": 77.2}, "dipole_to_add_per_unit_charge_for_the_conduction_band_in_HSE06_eV": [3.5, 3.5, 3.0, 0.0, 0.0, 0.0]}, "states": [{"charge": 0, "net_spin_μB": 1, "structure_in_HSE06": {"point_group_within_0.04_Å": "1", "in_words": "One F has 1 Si at 1.62 Å and 1 Mg at 1.97 Å, and lies 0.34 Å from a site of O, which in the perfect crystal has 2 neighbours at a mean 1.61 Å. One Mg has 2 O at 1.82 Å, 1 F at 1.97 Å and 1 O at 1.99 Å, and lies on a site of Si, which in the perfect crystal has 4 neighbours at a mean 1.61 Å. The host's other largest moves are O by 0.38 Å, O by 0.37 Å and O by 0.34 Å. The largest moments, in μB, are 0.78 on O.", "nearest_atoms_Å": ["F -0.30 0.87 -0.37", "Mg 0.25 -0.83 0.43", "Si -1.29 1.41 -1.54", "O 0.55 -1.88 -1.02", "O -0.76 -1.22 1.89", "O 2.03 -0.30 1.16"]}, "Bader_charges_and_volumes_in_HSE06": "F -0.89 e and 16.3 Å³; Mg +1.76 e and 5.1 Å³; the perfect host's O -1.68 e and 18.2 Å³; the perfect host's Si +3.35 e and 2.7 Å³", "elastic_dipole_eV": {"HSE06": [4.5, 1.8, 4.7, 1.1, -3.0, -3.0], "DD-r²SCAN": [3.9, 1.5, 5.1, 1.6, -3.2, -2.3], "HSEsol": [3.9, 1.7, 4.5, 1.1, -3.2, -2.6]}, "relaxation_volume_Å3": {"HSE06": 17.9, "DD-r²SCAN": 15.1, "HSEsol": 17.0}, "slopes_of_the_formation_energy": {"meV_per_%_of_biaxial_strain": {"(0 0 1)": {"HSE06": -55, "DD-r²SCAN": -46, "HSEsol": -51}}, "meV_per_%_of_strain_under_uniaxial_stress": {"[1 0 0]": {"HSE06": -37, "DD-r²SCAN": -27, "HSEsol": -30}, "[1 1 0]": {"HSE06": -4, "DD-r²SCAN": -5, "HSEsol": -5}, "[0 1 0]": {"HSE06": -39, "DD-r²SCAN": -27, "HSEsol": -32}}}}, {"charge": -1, "net_spin_μB": 0, "structure_in_HSE06": {"point_group_within_0.1_Å": "1", "in_words": "One F has 1 Si at 1.60 Å and 1 Mg at 2.07 Å, and lies 0.17 Å from a site of O, which in the perfect crystal has 2 neighbours at a mean 1.61 Å. One Mg has 3 O at 1.84 to 1.86 Å and 1 F at 2.07 Å, and lies 0.31 Å from a site of Si, which in the perfect crystal has 4 neighbours at a mean 1.61 Å. The host's other largest moves are O by 0.51 Å, O by 0.38 Å, O by 0.36 Å and O by 0.36 Å.", "nearest_atoms_Å": ["F 0.67 -0.36 0.72", "Mg -0.66 0.43 -0.66", "Si 1.09 -1.77 1.36", "O -1.59 1.70 0.29", "O 0.62 1.02 -1.88", "O -1.55 -1.14 -1.04", "O -2.46 2.44 2.66", "O -2.03 -3.55 -1.84"]}, "Bader_charges_and_volumes_in_HSE06": "F -0.89 e and 16.6 Å³; Mg +1.76 e and 5.1 Å³", "elastic_dipole_eV": {"HSE06": [1.3, 7.8, 2.2, 0.7, -0.5, 0.0], "DD-r²SCAN": [1.7, 7.8, 2.2, 0.7, -0.6, 0.0], "r²SCAN": [1.6, 7.6, 2.3, 0.9, -0.6, 0.2], "HSEsol": [1.3, 7.3, 1.9, 0.6, -0.5, 0.0]}, "relaxation_volume_Å3": {"HSE06": 19.4, "DD-r²SCAN": 17.8, "r²SCAN": 16.7, "HSEsol": 18.8}, "relaxation_volume_with_the_Fermi_level_at_the_conduction_band_Å3": {"HSE06": 2.6, "DD-r²SCAN": -2.9, "r²SCAN": 1.8, "HSEsol": 2.1}, "slopes_of_the_formation_energy": {"meV_per_%_of_biaxial_strain": {"(0 0 1)": {"HSE06": -87, "DD-r²SCAN": -91, "r²SCAN": -87, "HSEsol": -84}}, "meV_per_%_of_strain_under_uniaxial_stress": {"[1 0 0]": {"HSE06": -6, "DD-r²SCAN": -1, "r²SCAN": 2, "HSEsol": -1}, "[1 1 0]": {"HSE06": -62, "DD-r²SCAN": -60, "r²SCAN": -59, "HSEsol": -58}, "[0 1 0]": {"HSE06": -58, "DD-r²SCAN": -55, "r²SCAN": -51, "HSEsol": -53}}}}], "levels": [{"transition": "(0/-1)", "notes": ["These charges' lowest forms are different centres, on unlike sites, along unlike axes or with their parts exchanged. So this level and its shifts hold only if the defect can move from one to the other."], "above_the_valence_band_eV": {"HSE06": 1.93, "DD-r²SCAN": 3.77, "HSEsol": 1.87}, "growth_of_its_distance_from_the_valence_band_meV_per_GPa": {"HSE06": 9, "DD-r²SCAN": 17, "HSEsol": 11}, "growth_of_its_distance_from_the_conduction_band_meV_per_GPa": {"HSE06": 96, "DD-r²SCAN": 112, "HSEsol": 93}}], "agreement_of_the_methods": "Each of the defect's volumes and slopes has 3 to 4 methods. Of the 11 that aren't close to zero, they differ on the sign of 1 (the volume of the charge -1 at the conduction band), and their range is a median 17% of the largest size. They agree on the order of the charges' volumes.", "series_in_HSE06": {"hydrostatic_pressure": {"volume_change_%": [-1.5, 0.0, 1.5], "pressure_GPa": [0.52, 0.0, -0.45], "band_gap_eV": [7.754, 7.702, 7.649], "charge_0": {"change_in_formation_energy_meV": [52, 0, -53], "mean_distance_from_F_to_its_1_nearest_Si_Å": [1.624, 1.624, 1.624], "mean_distance_from_Mg_to_its_3_nearest_O_Å": [1.876, 1.876, 1.874]}, "charge_-1": {"change_in_formation_energy_meV": [58, 0, -60], "mean_distance_from_F_to_its_1_nearest_Si_Å": [1.6, 1.6, 1.6], "mean_distance_from_Mg_to_its_3_nearest_O_Å": [1.848, 1.849, 1.85]}, "(0/-1)_between_different_centres_above_the_valence_band_eV": [1.932, 1.927, 1.921]}, "biaxial_strain_on_(0 0 1)": {"strain_%": [-2.0, -1.0, 0.0, 1.0, 2.0], "stress_GPa": [-1.82, -0.88, 0.0, 0.78, 1.53], "volume_change_per_unit_strain": 1.85, "band_gap_eV": [7.834, 7.768, 7.702, 7.633, 7.55], "rise_of_the_valence_top_beyond_its_mean_slope_meV": [-1, -1, 0, 4, 21], "charge_0": {"change_in_formation_energy_meV": [81, 46, 0, -77, -197], "mean_distance_from_F_to_its_1_nearest_Si_Å": [1.623, 1.623, 1.624, 1.626, 1.628], "mean_distance_from_Mg_to_its_3_nearest_O_Å": [1.877, 1.878, 1.876, 1.857, 1.856]}, "charge_-1": {"change_in_formation_energy_meV": [167, 85, 0, -91, -196], "mean_distance_from_F_to_its_1_nearest_Si_Å": [1.6, 1.6, 1.6, 1.6, 1.601], "mean_distance_from_Mg_to_its_3_nearest_O_Å": [1.844, 1.846, 1.849, 1.851, 1.854]}, "(0/-1)_between_different_centres_above_the_valence_band_eV": [2.013, 1.966, 1.927, 1.913, 1.928]}, "uniaxial_stress_along_[1 0 0]_unless_another_is_named": {"strain_%": [-1.0, 0.0, 1.0], "stress_GPa": [-0.8, 0.0, 0.8], "volume_change_per_unit_strain": 0.89, "band_gap_eV": [7.733, 7.702, 7.657], "rise_of_the_valence_top_beyond_its_mean_slope_meV": [0, 0, 13], "charge_0": {"direction": ["[1 1 0]", null, "[0 1 0]"], "change_in_formation_energy_meV": [4, 0, -47], "mean_distance_from_F_to_its_1_nearest_Si_Å": [1.624, 1.624, 1.626], "mean_distance_from_Mg_to_its_3_nearest_O_Å": [1.876, 1.876, 1.868]}, "charge_-1": {"direction": ["[1 0 0]", null, "[1 1 0]"], "change_in_formation_energy_meV": [4, 0, -76], "mean_distance_from_F_to_its_1_nearest_Si_Å": [1.6, 1.6, 1.6], "mean_distance_from_Mg_to_its_3_nearest_O_Å": [1.849, 1.849, 1.851]}, "(0/-1)_between_different_centres_above_the_valence_band_eV": [1.927, 1.927, 1.898]}}, "run_times": ["HSE06 relaxation and search for lower states of the perfect supercell, in the DFT code (144 atoms): 24 s on one H200.", "HSE06 relaxation and search for lower states, in the DFT code, 2 runs (144 atoms): 24 to 32 s each on one H100.", "HSE06 relaxations and searches for lower states under strain of the perfect supercell, in the DFT code, 2 runs (144 atoms): 36 to 37 s each on one H100.", "HSE06 relaxations and searches for lower states under strain of the perfect supercell, in the DFT code, 3 runs (144 atoms): 38 to 68 s each on one H200.", "HSE06 relaxations and searches for lower states under strain, in the DFT code, 2 runs (144 atoms): 143 to 207 s each on one H100.", "DD-r²SCAN relaxation and search for lower states of the perfect supercell, in the DFT code (144 atoms): 47 s on one H200.", "DD-r²SCAN relaxation and search for lower states, in the DFT code, 2 runs (144 atoms): 36 to 53 s each on one H100.", "r²SCAN relaxation and search for lower states of the perfect supercell, in the DFT code (144 atoms): 97 s on 8 vCPUs (AMD EPYC).", "r²SCAN relaxation and search for lower states, in the DFT code, 2 runs (144 atoms): 116 to 542 s each on 8 vCPUs (AMD EPYC 9755).", "HSEsol relaxation and search for lower states of the perfect supercell, in the DFT code (144 atoms): 46 s on one H200.", "HSEsol relaxation and search for lower states, in the DFT code, 2 runs (144 atoms): 34 to 44 s each on one H100."]}